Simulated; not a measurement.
{"material": "I4/mcm Ba₃TiS₅(001) on Fm-3m PbSe(100)", "family": "junctions of semiconductors and insulators", "design": {"substrate": "PbSe", "film": "Ba3TiS5", "fit": 1}, "method": "One abrupt interface between two stoichiometric slabs in vacuum, at 0 K, with the film strained to the substrate. Indices are on the axes of each space group's standard setting. Each crystal was relaxed beforehand in r²SCAN+rVV10 in VASP. The learned potential PET-MAD ranked its faces and endings, and with D3 chose the arrangement, and but for magnetic metals and some other magnets set the film's thinning and inner displacements and each slab's far face, which DFT holds as they are. r²SCAN+rVV10 in our DFT code (PAW, 480 eV, dipole correction) relaxed up to 6 Å on each side of the interface, and the same atoms of each slab alone, for up to three pairs of endings. The values are those of the pair with the highest work of separation less the cost of its two cuts, which is the potential's less what the bare slabs gain in DFT. Band edges are those of the unstrained bulk crystals in HSE06, plus any spin–orbit shift, lined up by the atoms' potentials in each slab's middle, and followed to the interface along any field there. The spin–orbit shifts of PbSe are HSE06's own, on that build. They're how far the whole zone's edges move, against the mean potential, when the coupling is turned on. The spin–orbit shifts of Ba₃TiS₅ are from r²SCAN in VASP.", "check_against_measurements": {"summary": "The valence offsets were compared with published measurements on 103 pairs, whatever face was measured, and the conduction offsets on 40, many of them derived from measured gaps. They were 0.91 and 0.93 eV off (root mean square). Half of the valence offsets were within 0.38 eV, but 19 missed by over 1 eV, and the worst by 3.9 eV. Sorted afterwards, those with a face that is said to be made neutral by a partly filled plane, or with a warning of a field, did no better than predicting no change, and those with a gap of over 6 eV were about 1.2 eV off. The work and the dipole are unchecked. About a fifth of the library was added after this comparison: most of its magnets, ordered alloys and semimetals, every crystal of over 24 atoms, and those with Pr, Nd or a noble gas.", "properties": {"valence offset": {"bar": "missed, with a mean error in a change of 0.92 eV, against a bar of 0.35 and 1.76 for predicting no change", "least_change_taken_as_resolved": "0.95 eV"}, "conduction offset": {"bar": "missed, with a mean error in a change of 0.70 eV, against a bar of 0.35 and 1.42 for predicting no change", "least_change_taken_as_resolved": "0.95 eV"}}}, "known_limit": "Our DFT code often warns that a k-mesh, which is shifted off Γ, lacks the crystal's symmetry. For 107 bulk crystals with that warning, the HSE06 gaps were within 0.1 eV of VASP's. Its effect on the slabs is untested.", "warnings": ["Nothing tests how far the two crystals would react in time, or whether this interface could be grown. Other faces, endings or oxygen contents can give very different values."], "caution": "Some of these results are doubtful; see the notes after them.", "substrate": {"formula": "PbSe", "space_group": "Fm-3m", "lattice_lengths_A": [6.145, 6.145, 6.145], "face": "(100)", "cells_in_the_ending": 1, "outer_planes_before_relaxing": "PbSe, PbSe at 3.1 Å", "on_the_relaxed_bare_face": "each element's outermost atom lies at a depth of 0.0 Å for Se and 0.0 Å for Pb", "hse06_gap_eV": 0.15, "r2scan_rvv10_gap_without_spin_orbit_coupling_eV": 0.57, "spin_orbit_coupling_included": true, "bare_ionisation_energy_eV": 4.46, "bare_electron_affinity_eV": 4.3}, "film": {"formula": "Ba3TiS5", "space_group": "I4/mcm", "lattice_lengths_A": [8.427, 8.427, 13.868], "face": "(001)", "cells_in_the_ending": 1, "outer_planes_before_relaxing": "Ba₂S, S₄ at 2.1 Å (the cut goes through a plane of Ba₄S₂, and leaves it partly filled, with Ba₂S)", "on_the_relaxed_bare_face": "each element's outermost atom lies at a depth of 0.0 Å for S, 0.0 Å for Ba and 3.1 Å for Ti", "note": "The lattice lengths are the unstrained crystal's, and the bare levels the strained film's.", "hse06_gap_eV": 2.2, "r2scan_rvv10_gap_without_spin_orbit_coupling_eV": 1.65, "spin_orbit_coupling_included": true, "bare_ionisation_energy_eV": 3.6, "bare_electron_affinity_eV": 1.4}, "fit": "1 cell of Ba₃TiS₅(001) on 4 of PbSe(100), with [010] along [011], in 75.5 Å² and 118 atoms; the film is strained by +3.1% and +3.1% in the plane and −2.7% along its normal", "values": {"valence_offset_eV": -0.99, "conduction_offset_eV": 1.06, "work_of_separation_J_per_m2": 0.62, "shortest_distance_across_A": 2.62, "interface_dipole_eV": -1.85, "alignment": "straddling (type I), with the lower conduction edge in PbSe and the higher valence edge in PbSe"}, "standard_errors": {}, "definitions": {"valence_offset_eV": "The film's valence edge less the substrate's.", "conduction_offset_eV": "The film's conduction edge less the substrate's.", "work_of_separation_J_per_m2": "The energy to part the interface into two relaxed slabs, with the film still strained.", "shortest_distance_across_A": "The shortest distance between an atom of the substrate and one of the film.", "interface_dipole_eV": "How far joining raises the film's levels against the substrate's, from where a common vacuum level puts them."}, "search": ["the learned potential PET-MAD, with D3's dispersion, relaxed 32 placings, and has a work of separation of 0.65 J/m² for this one", "PbSe ends, before relaxing and in one cell of its face, in PbSe, PbSe at 3.1 Å", "Ba₃TiS₅ ends, before relaxing and in one cell of its face, in Ba₂S, S₄ at 2.1 Å (the cut goes through a plane of Ba₄S₂, and leaves it partly filled, with Ba₂S)"], "other_endings": [], "bonding": "shortest distance across 2.62 Å (S–Pb, the film's atom first); contacts within 1.17 times their covalent radii and 0.7 Å of both atoms' shortest: S–Pb 1.3 per nm² at 2.62 Å, Ba–Se 4.0 per nm² at 3.18–3.47 Å, Ba–Pb 2.6 per nm² at 3.49–3.84 Å", "structure": {"cell_A": [[8.69, 0.0, 0.0], [0.0, 8.69, 0.0], [0.0, 0.0, 57.6]], "symbols": "Pb Se Pb Se Pb Se Pb Se Pb Se Pb Se Pb Se Pb Se Pb Se Pb Se Pb Se Pb Se Pb Se Pb Se Pb Se Pb Se Pb Se Pb Se Pb Se Pb Se Pb Se Pb Se Pb Se Pb Se Pb Se Pb Se Pb Se Pb Se Pb Se Pb Se Pb Se Pb Se Ba Ba S S S S S Ba Ba Ti Ti S S S S Ba Ba Ba Ba S S S S S S Ba Ba Ti Ti S S S S Ba Ba Ba Ba S S S S S S Ba Ba Ti Ti S S S S Ba Ba S", "substrate_atoms": 64, "positions_from_the_learned_potential_A": [[2.17, 2.17, 6.68], [8.69, 8.68, 6.66], [8.69, 8.69, 9.56], [2.17, 2.17, 9.56], [2.17, 2.17, 12.76], [0.0, 0.0, 12.76], [0.0, 0.0, 15.84], [2.17, 2.17, 15.84], [2.17, 2.17, 18.91], [0.0, 0.0, 18.91], [0.0, 0.0, 21.98], [2.17, 2.17, 21.98], [2.08, 2.06, 25.16], [8.68, 8.68, 25.0], [0.09, 1.18, 29.91], [2.17, 2.1, 28.11], [2.17, 6.52, 6.68], [8.69, 4.34, 6.66], [8.69, 4.34, 9.56], [2.17, 6.51, 9.56], [2.17, 6.52, 12.76], [0.0, 4.35, 12.76], [0.0, 4.35, 15.84], [2.17, 6.52, 15.84], [2.17, 6.52, 18.91], [0.0, 4.35, 18.91], [0.0, 4.35, 21.98], [2.17, 6.52, 21.98], [2.11, 6.59, 25.08], [0.03, 4.34, 25.03], [8.69, 4.32, 27.99], [2.25, 6.57, 28.05], [6.51, 2.17, 6.68], [4.34, 8.68, 6.66], [4.34, 8.69, 9.56], [6.51, 2.17, 9.56], [6.52, 2.17, 12.76], [4.35, 0.0, 12.76], [4.35, 0.0, 15.84], [6.52, 2.17, 15.84], [6.52, 2.17, 18.91], [4.35, 0.0, 18.91], [4.35, 0.0, 21.98], [6.52, 2.17, 21.98], [6.59, 2.12, 25.17], [4.39, 8.68, 25.24], [4.45, 8.69, 28.12], [6.59, 2.21, 28.19], [6.51, 6.52, 6.68], [4.34, 4.34, 6.66], [4.34, 4.34, 9.56], [6.51, 6.51, 9.56], [6.52, 6.52, 12.76], [4.35, 4.35, 12.76], [4.35, 4.35, 15.84], [6.52, 6.52, 15.84], [6.52, 6.52, 18.91], [4.35, 4.35, 18.91], [4.35, 4.35, 21.98], [6.52, 6.52, 21.98], [6.58, 6.53, 25.26], [4.35, 4.35, 25.09], [4.16, 4.44, 27.84], [6.53, 6.43, 28.24], [2.5, 4.28, 50.84], [7.34, 6.34, 50.68], [8.4, 3.67, 50.94], [1.28, 6.59, 49.05], [5.03, 5.15, 49.1], [7.12, 0.23, 48.86], [2.91, 2.14, 48.78], [8.57, 3.28, 47.59], [4.22, 7.89, 47.37], [4.22, 3.57, 47.66], [8.61, 7.78, 47.66], [2.97, 4.72, 46.2], [7.41, 6.41, 46.32], [5.6, 2.36, 46.34], [1.1, 0.38, 46.23], [7.17, 0.57, 44.25], [1.32, 6.4, 44.24], [2.81, 2.07, 44.24], [5.68, 4.91, 44.24], [4.24, 7.83, 44.24], [8.59, 3.49, 44.24], [5.51, 2.22, 42.21], [1.16, 0.42, 42.21], [2.97, 4.76, 42.21], [7.33, 6.56, 42.21], [4.24, 7.83, 40.88], [8.59, 3.49, 40.87], [8.59, 7.83, 40.87], [4.24, 3.49, 40.87], [7.31, 0.41, 39.54], [2.98, 2.22, 39.53], [1.17, 6.57, 39.54], [5.52, 4.76, 39.54], [2.82, 4.92, 37.5], [5.66, 2.06, 37.5], [7.16, 6.42, 37.5], [1.33, 0.56, 37.5], [8.59, 3.49, 37.5], [4.24, 7.83, 37.5], [1.11, 6.49, 35.42], [5.54, 4.66, 35.54], [7.39, 0.4, 35.48], [2.87, 2.35, 35.39], [8.5, 3.39, 34.34], [4.3, 7.9, 34.34], [4.27, 3.53, 34.06], [8.59, 7.81, 34.06], [3.45, 5.14, 32.67], [7.25, 6.54, 32.75], [5.55, 2.12, 32.89], [1.36, 0.26, 32.77], [1.2, 6.36, 31.04], [5.9, 4.42, 30.87], [0.11, 3.53, 31.01]], "relaxed_positions_A": [[2.17, 2.17, 6.68], [8.69, 8.68, 6.66], [8.69, 8.69, 9.56], [2.17, 2.17, 9.56], [2.17, 2.17, 12.76], [0.0, 0.0, 12.76], [0.0, 0.0, 15.84], [2.17, 2.17, 15.84], [2.17, 2.17, 18.91], [0.0, 0.0, 18.91], [0.0, 0.0, 21.98], [2.17, 2.17, 21.98], [2.09, 2.08, 25.12], [8.68, 8.7, 25.0], [0.08, 1.18, 29.81], [2.16, 2.14, 28.08], [2.17, 6.52, 6.68], [8.69, 4.34, 6.66], [8.69, 4.34, 9.56], [2.17, 6.51, 9.56], [2.17, 6.52, 12.76], [0.0, 4.35, 12.76], [0.0, 4.35, 15.84], [2.17, 6.52, 15.84], [2.17, 6.52, 18.91], [0.0, 4.35, 18.91], [0.0, 4.35, 21.98], [2.17, 6.52, 21.98], [2.1, 6.59, 25.03], [0.02, 4.35, 25.03], [8.69, 4.33, 27.95], [2.24, 6.61, 28.02], [6.51, 2.17, 6.68], [4.34, 8.68, 6.66], [4.34, 8.69, 9.56], [6.51, 2.17, 9.56], [6.52, 2.17, 12.76], [4.35, 0.0, 12.76], [4.35, 0.0, 15.84], [6.52, 2.17, 15.84], [6.52, 2.17, 18.91], [4.35, 0.0, 18.91], [4.35, 0.0, 21.98], [6.52, 2.17, 21.98], [6.58, 2.13, 25.11], [4.38, 8.7, 25.18], [4.43, 8.67, 28.04], [6.58, 2.22, 28.19], [6.51, 6.52, 6.68], [4.34, 4.34, 6.66], [4.34, 4.34, 9.56], [6.51, 6.51, 9.56], [6.52, 6.52, 12.76], [4.35, 4.35, 12.76], [4.35, 4.35, 15.84], [6.52, 6.52, 15.84], [6.52, 6.52, 18.91], [4.35, 4.35, 18.91], [4.35, 4.35, 21.98], [6.52, 6.52, 21.98], [6.57, 6.55, 25.2], [4.34, 4.37, 25.04], [4.15, 4.48, 27.81], [6.51, 6.48, 28.24], [2.5, 4.27, 50.83], [7.34, 6.33, 50.68], [8.4, 3.66, 50.94], [1.28, 6.58, 49.04], [5.03, 5.13, 49.1], [7.12, 0.21, 48.86], [2.91, 2.13, 48.77], [8.57, 3.27, 47.59], [4.22, 7.87, 47.37], [4.22, 3.56, 47.65], [8.61, 7.76, 47.65], [2.97, 4.7, 46.19], [7.41, 6.39, 46.32], [5.6, 2.35, 46.33], [1.1, 0.37, 46.23], [7.17, 0.55, 44.24], [1.32, 6.39, 44.24], [2.81, 2.05, 44.24], [5.68, 4.89, 44.24], [4.24, 7.82, 44.24], [8.59, 3.47, 44.24], [5.52, 2.2, 42.2], [1.16, 0.4, 42.2], [2.98, 4.74, 42.21], [7.33, 6.54, 42.2], [4.24, 7.82, 40.87], [8.59, 3.47, 40.86], [8.59, 7.82, 40.87], [4.25, 3.47, 40.87], [7.31, 0.39, 39.53], [2.98, 2.2, 39.53], [1.17, 6.55, 39.53], [5.52, 4.74, 39.54], [2.82, 4.9, 37.5], [5.66, 2.04, 37.49], [7.16, 6.4, 37.49], [1.33, 0.55, 37.49], [8.59, 3.47, 37.49], [4.24, 7.81, 37.49], [1.11, 6.45, 35.41], [5.53, 4.66, 35.54], [7.4, 0.38, 35.49], [2.87, 2.34, 35.39], [8.48, 3.35, 34.31], [4.3, 7.88, 34.31], [4.26, 3.53, 34.06], [8.59, 7.78, 34.06], [3.46, 5.14, 32.65], [7.23, 6.53, 32.76], [5.57, 2.12, 32.94], [1.36, 0.22, 32.79], [1.18, 6.34, 31.01], [5.9, 4.38, 30.82], [0.11, 3.51, 31.01]], "largest_force_eV_per_A": 0.015}, "notes_on_the_results": {"warnings": ["Spin–orbit coupling may close or invert PbSe's gap, so its edges may be out by a few tenths of an eV.", "Ba₃TiS₅'s bare levels, and so the dipole, are those of its partly filled plane, and may be far from a real surface's. So may the line-up, where the crystals hardly bond.", "The joined cell has rearranged, moving an atom of Pb in PbSe by 2.1 Å, and another search could end elsewhere.", "The crystals have begun to react or mix, and the values include that. These atoms have lost at least half of their shortest bonds to their own crystal, and are bonded to the other: 1 Pb of PbSe (from Se to S).", "The comparison with measurements had no search of the whole zone, and took every spin–orbit shift from r²SCAN, so it doesn't test how the edges of PbSe are found here."]}, "run_times": ["structure search with the learned potential PET-MAD and D3 (118 atoms): 161 s on 16 vCPUs (AMD EPYC).", "r²SCAN+rVV10 potentials and edges of a bulk crystal in our DFT code, 2 runs (2 to 18 atoms): 4 to 9 s each on 16 vCPUs (AMD EPYC).", "HSE06 band edges of a bulk crystal in our DFT code, 2 runs (2 to 18 atoms): 6 to 25 s each on 16 vCPUs (AMD EPYC, Intel Xeon).", "r²SCAN+rVV10 relaxation of a slab in our DFT code, 3 runs (54 to 118 atoms): 45 to 383 s each on 16 vCPUs (AMD EPYC, Intel Xeon).", "r²SCAN+rVV10 single point of a slab in our DFT code, 3 runs (54 to 118 atoms): 47 to 350 s each on 16 vCPUs (AMD EPYC).", "HSE06 band edges of PbSe, at listed points and over the zone, in our DFT code (2 atoms): 9 s on 16 vCPUs (Intel Xeon).", "HSE06 band edges of PbSe over the zone, without and with spin–orbit coupling, each started from r²SCAN, in our DFT code (2 atoms): 41 s on 16 vCPUs (Intel Xeon).", "HSE06 band edges of Ba₃TiS₅, at listed points and over the zone, in our DFT code (18 atoms): 20 s on 16 vCPUs (AMD EPYC)."]}